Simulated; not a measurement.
{"series": "Ni in conducting borides, oxides and phosphides, between the sites", "what_changes": "the host", "about": "These values are gathered from the members' own records, and the series may have further members that aren't given here. A pair of members is compared in the methods that have both. The methods disagree on it if two put it in opposite orders, each by more than any stated margin, and it's otherwise too close to tell if one is within that margin. Signs are counted likewise. A percentage is null where the mean size is within the margin. Agreement between methods doesn't show that they're right.", "quantities": [{"quantity": "the solution energy from the guest's element, in eV", "methods_and_checks": [{"for": ["TiB₂", "ZrB₂", "NbB₂", "MoP", "HfB₂", "TaB₂"], "about": "Calculated in the DFT code at 0 K, at r²SCAN's structures, which began from a learned potential's search. The other methods are single points. These solution energies haven't been checked against measurements."}, {"for": ["RuO₂"], "about": "The other methods are single points. These solution energies haven't been checked against measurements."}], "members": [{"member": "TiB₂", "note": "Its own record lists a doubt.", "r²SCAN": 7.05, "PBEsol": 6.97, "RPBE": 6.88, "optB86b-vdW": 6.89}, {"member": "ZrB₂", "note": "In its lowest form the guest has taken a host atom's site, and pushed that atom out. Its own record lists a doubt.", "r²SCAN": 5.61, "PBEsol": 5.8, "RPBE": 5.55, "optB86b-vdW": 5.63}, {"member": "NbB₂", "note": "In its lowest form the guest has taken a host atom's site, and pushed that atom out. Its own record lists a doubt.", "r²SCAN": 4.54, "PBEsol": 4.69, "RPBE": 4.53, "optB86b-vdW": 4.54}, {"member": "MoP", "r²SCAN": 2.1, "PBEsol": 2.05, "RPBE": 2.12, "optB86b-vdW": 2.09}, {"member": "RuO₂"}, {"member": "HfB₂", "note": "In its lowest form the guest has taken a host atom's site, and pushed that atom out. Its own record lists a doubt.", "r²SCAN": 6.15, "PBEsol": 6.26, "RPBE": 5.9, "optB86b-vdW": 6.06}, {"member": "TaB₂", "note": "In its lowest form the guest has taken a host atom's site, and pushed that atom out. Its own record lists a doubt.", "r²SCAN": 4.15, "PBEsol": 4.31, "RPBE": 4.04, "optB86b-vdW": 4.12}]}, {"quantity": "the migration barrier as an interstitial, along the easiest direction, in eV", "methods_and_checks": [{"for": ["TiB₂", "ZrB₂", "NbB₂", "MoP", "HfB₂", "TaB₂"], "about": "Calculated in the DFT code at 0 K, at r²SCAN's structures, which began from a learned potential's search. The other methods are single points. Interstitials' barriers in compounds haven't been checked against measurements."}, {"for": ["RuO₂"], "about": "The other methods are single points. Interstitials' barriers in compounds haven't been checked against measurements."}], "members": [{"member": "TiB₂", "note": "Its own record lists a doubt.", "r²SCAN": 0.32, "PBEsol": 0.34, "RPBE": 0.38, "optB86b-vdW": 0.33}, {"member": "ZrB₂", "note": "In its lowest form the guest has taken a host atom's site, and pushed that atom out. Its own record lists a doubt.", "r²SCAN": 1.76, "PBEsol": 1.54, "RPBE": 1.79, "optB86b-vdW": 1.67}, {"member": "NbB₂", "note": "In its lowest form the guest has taken a host atom's site, and pushed that atom out. Its own record lists a doubt.", "r²SCAN": 2.43, "PBEsol": 2.31, "RPBE": 2.38, "optB86b-vdW": 2.31}, {"member": "MoP", "r²SCAN": 2.09, "PBEsol": 2.03, "RPBE": 1.91, "optB86b-vdW": 1.94}, {"member": "RuO₂"}, {"member": "HfB₂", "note": "In its lowest form the guest has taken a host atom's site, and pushed that atom out. Its own record lists a doubt.", "r²SCAN": 1.95, "PBEsol": 1.74, "RPBE": 2.12, "optB86b-vdW": 1.89}, {"member": "TaB₂", "note": "In its lowest form the guest has taken a host atom's site, and pushed that atom out. Its own record lists a doubt.", "r²SCAN": 3.17, "PBEsol": 2.99, "RPBE": 3.12, "optB86b-vdW": 3.0}]}]}